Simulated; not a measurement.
{"material": "P-6m2 MoP(0001) on I4₁22 CdAs₂(110)", "family": "metals on semiconductors and insulators", "design": {"substrate": "CdAs2", "film": "MoP", "fit": 1}, "method": "One abrupt interface between two stoichiometric slabs in vacuum, at 0 K, with the film strained to the substrate. Indices are on the axes of each space group's standard setting. Each crystal was relaxed beforehand in r²SCAN+rVV10 in VASP. The learned potential PET-MAD ranked its faces and endings, and with D3 chose the arrangement, and but for magnetic metals and some other magnets set the film's thinning and inner displacements and each slab's far face, which DFT holds as they are. r²SCAN+rVV10 in our DFT code (PAW, 480 eV, dipole correction) relaxed up to 6 Å on each side of the interface, and the same atoms of each slab alone, for up to three pairs of endings. The values are those of the pair with the highest work of separation less the cost of its two cuts, which is the potential's less what the bare slabs gain in DFT. Band edges are those of the unstrained bulk crystals in HSE06, plus any spin–orbit shift from r²SCAN in VASP, lined up by the atoms' potentials in each slab's middle, and followed to the interface along any field there.", "check_against_measurements": {"summary": "The barriers were compared with published measurements on 249 pairs, whatever face was measured and with a pair's two barriers related by its measured gap, and were 0.45 eV off for electrons and 0.53 for holes (root mean square), with the largest misses on wide gaps. Their differences between two substrates under one metal beat predicting none, though for electrons only narrowly without the gaps of over 5 eV, but those between two metals on one substrate didn't: they were 0.44 eV off against 0.38, though 70% of those measured at 0.2 eV or more had the right sign. The works were compared with those of 62 pairs, mostly from liquid drops on ceramics or glass and then raised by 28% (the median by which the solid metals' calculated surface energies exceed their liquids' measured surface tensions), and were 0.76 J/m² too high on average, most of all on nitrides, SiC and diamond, and their differences were worse than predicting none (1.04 against 0.54 J/m²). The dipole is unchecked. Where two metals' barriers were calculated to differ by 0.65 eV or more, the measured difference was typically a third of that, so a ranking of metals is the calculation's, and may not hold in real contacts. The 25 electron barriers that were calculated at 0.6 eV or less, with 1.5 eV or more for holes, were 0.5 eV too low on average. About a fifth of the library was added after this comparison: most of its magnets, ordered alloys and semimetals, every crystal of over 24 atoms, and those with Pr, Nd or a noble gas. Eleven electron barriers with those metals, seven of them Cr's, were then 0.77 eV off, or 0.43 without Cr on BN, which was 2.2 eV too low. Three more were stopped unfinished.", "properties": {"electron barrier": {"bar": "missed, with an error in a change of substrate of 0.63 eV, against a bar of 0.40 and 1.31 for predicting no change", "least_change_taken_as_resolved": "0.65 eV"}, "hole barrier": {"bar": "missed, with an error in a change of substrate of 0.80 eV, against a bar of 0.40 and 1.71 for predicting no change", "least_change_taken_as_resolved": "0.8 eV"}}, "failed": {"a barrier's change between two metals on one substrate": "an error of 0.44 eV, against a bar of 0.40 and 0.38 for predicting no change", "work of separation": "an error in a change of 1.04 J/m², against a bar of 0.45 and 0.54 for predicting no change"}}, "known_limit": "Against measurements of liquid metals on crystals with a gap, this method's works of separation did worse than predicting no change. They are those of ideal, clean faces, and can be many times the measured ones, above all on diamond, SiC and nitrides. Our DFT code often warns that a k-mesh, which is shifted off Γ, lacks the crystal's symmetry. For 107 bulk crystals with that warning, the HSE06 gaps were within 0.1 eV of VASP's. Its effect on the slabs is untested.", "warnings": ["Nothing tests how far the two crystals would react in time, or whether this interface could be grown. Other faces, endings or oxygen contents can give very different values."], "caution": "Some of these results are doubtful; see the notes after them.", "substrate": {"formula": "CdAs2", "space_group": "I4_122", "lattice_lengths_A": [7.997, 7.997, 4.701], "face": "(110)", "cells_in_the_ending": 2, "outer_planes_before_relaxing": "Cd, As₄ at 1.8 Å, Cd₂ at 2.8 Å", "on_the_relaxed_bare_face": "each element's outermost atom lies at a depth of 0.0 Å for Cd and 1.0 Å for As", "hse06_gap_eV": 0.91, "r2scan_rvv10_gap_without_spin_orbit_coupling_eV": 0.6, "spin_orbit_coupling_included": true, "bare_ionisation_energy_eV": 4.53, "bare_electron_affinity_eV": 3.62}, "film": {"formula": "MoP", "space_group": "P-6m2", "lattice_lengths_A": [3.229, 3.229, 3.18], "face": "(0001)", "cells_in_the_ending": 1, "outer_planes_before_relaxing": "Mo, P at 1.6 Å", "on_the_relaxed_bare_face": "each element's outermost atom lies at a depth of 0.0 Å for Mo and 1.4 Å for P", "note": "The lattice lengths are the unstrained crystal's, and the bare levels the strained film's.", "bare_work_function_eV": 4.23}, "fit": "12 cells of MoP(0001) on 4 of CdAs₂(110), with [2-1-10] along [001], in 106.3 Å² and 192 atoms; the film is strained by +1.1% and −2.9% in the plane and +0.7% along its normal", "values": {"electron_barrier_eV": 0.69, "hole_barrier_eV": 0.22, "work_of_separation_J_per_m2": 3.64, "shortest_distance_across_A": 2.5, "interface_dipole_eV": -0.08}, "standard_errors": {}, "definitions": {"electron_barrier_eV": "The substrate's conduction edge less the Fermi level.", "hole_barrier_eV": "The Fermi level less the substrate's valence edge.", "work_of_separation_J_per_m2": "The energy to part the interface into two relaxed slabs, with the film still strained.", "shortest_distance_across_A": "The shortest distance between an atom of the substrate and one of the film.", "interface_dipole_eV": "How far joining raises the film's levels against the substrate's, from where a common vacuum level puts them."}, "search": ["the learned potential PET-MAD, with D3's dispersion, relaxed 32 placings of 2 pairs of endings, and has a work of separation of 3.87 J/m² for this one", "CdAs₂(110) is made neutral by a partly filled outer plane, and ends, before relaxing and in 2 cells of its face, in Cd, As₄ at 1.8 Å, Cd₂ at 2.8 Å", "MoP ends, before relaxing and in one cell of its face, in Mo, P at 1.6 Å"], "other_endings": [], "bonding": "shortest distance across 2.50 Å (Mo–As, the film's atom first); contacts within 1.17 times their covalent radii and 0.7 Å of both atoms' shortest: Mo–As 22.6 per nm² at 2.50–2.62 Å, Mo–Cd 11.3 per nm² at 2.89–2.99 Å", "structure": {"cell_A": [[9.402, 0.0, 0.0], [0.0, 11.309, 0.0], [0.0, 0.0, 48.0]], "symbols": "Cd As As As As Cd Cd As As As As Cd Cd As As As As Cd Cd As As As As Cd Cd As As As As Cd Cd As As As As Cd Cd As As As As Cd Cd As As As As Cd Cd As As As As Cd Cd As As As As Cd Cd As As As As Cd Cd As As As As Cd Cd As As As As Cd Cd As As As As Cd Cd As As As As Cd Cd As As As As Cd P Mo P Mo P Mo P Mo P Mo P Mo P Mo P Mo P Mo P Mo P Mo P Mo P Mo P Mo P Mo P Mo P Mo P Mo P Mo P Mo P Mo P Mo P Mo P Mo P Mo P Mo P Mo P Mo P Mo P Mo P Mo P Mo P Mo P Mo P Mo P Mo P Mo P Mo P Mo P Mo P Mo P Mo P Mo P Mo P Mo P Mo P Mo P Mo", "substrate_atoms": 96, "positions_from_the_learned_potential_A": [[4.72, 11.26, 7.1], [1.86, 1.12, 8.57], [0.64, 4.64, 8.44], [4.06, 6.67, 8.44], [2.84, 10.19, 8.58], [3.63, 3.0, 9.62], [1.07, 8.3, 9.62], [1.73, 4.6, 10.61], [0.58, 1.07, 10.65], [4.13, 10.23, 10.66], [2.97, 6.7, 10.61], [2.35, 0.0, 12.39], [4.7, 5.65, 12.39], [4.11, 1.07, 14.15], [2.94, 4.58, 14.15], [1.76, 6.73, 14.15], [0.59, 10.24, 14.15], [1.18, 2.83, 15.22], [3.53, 8.48, 15.22], [4.11, 4.58, 16.29], [2.94, 1.07, 16.29], [1.76, 10.24, 16.29], [0.59, 6.73, 16.29], [4.7, 0.0, 18.05], [2.35, 5.65, 18.05], [1.76, 1.07, 19.8], [0.59, 4.58, 19.8], [4.11, 6.73, 19.8], [2.94, 10.24, 19.8], [3.53, 2.83, 20.87], [1.18, 8.48, 20.87], [1.76, 4.58, 21.94], [0.59, 1.07, 21.94], [4.11, 10.24, 21.94], [2.94, 6.73, 21.94], [3.46, 8.63, 24.12], [4.73, 5.51, 23.75], [5.58, 10.0, 25.15], [4.61, 1.84, 25.45], [3.29, 3.85, 25.14], [1.34, 7.88, 25.51], [2.59, 0.2, 25.57], [4.97, 7.34, 27.48], [4.9, 1.79, 27.92], [3.43, 10.27, 27.96], [1.84, 7.47, 27.95], [0.26, 4.61, 27.9], [3.3, 4.69, 27.54], [0.02, 11.26, 7.1], [6.56, 1.12, 8.57], [5.34, 4.64, 8.44], [8.76, 6.67, 8.44], [7.54, 10.19, 8.58], [8.33, 3.0, 9.62], [5.77, 8.3, 9.62], [6.44, 4.6, 10.61], [5.28, 1.07, 10.65], [8.83, 10.23, 10.66], [7.67, 6.7, 10.61], [7.05, 0.0, 12.39], [9.4, 5.65, 12.39], [8.81, 1.07, 14.15], [7.64, 4.58, 14.15], [6.46, 6.73, 14.15], [5.29, 10.24, 14.15], [5.88, 2.83, 15.22], [8.23, 8.48, 15.22], [8.81, 4.58, 16.29], [7.64, 1.07, 16.29], [6.46, 10.24, 16.29], [5.29, 6.73, 16.29], [9.4, 0.0, 18.05], [7.05, 5.65, 18.05], [6.46, 1.07, 19.8], [5.29, 4.58, 19.8], [8.81, 6.73, 19.8], [7.64, 10.24, 19.8], [8.23, 2.83, 20.87], [5.88, 8.48, 20.87], [6.46, 4.58, 21.94], [5.29, 1.07, 21.94], [8.81, 10.24, 21.94], [7.64, 6.73, 21.94], [7.17, 0.17, 23.71], [0.97, 3.19, 24.27], [0.35, 10.12, 25.53], [8.1, 2.31, 25.05], [6.91, 4.4, 25.43], [5.91, 7.58, 25.07], [6.49, 10.29, 27.55], [8.45, 6.56, 25.17], [1.76, 1.84, 27.93], [0.15, 10.32, 27.97], [7.99, 7.51, 27.94], [6.49, 4.59, 27.9], [8.13, 1.75, 27.55], [0.22, 0.9, 40.9], [1.79, 11.25, 39.29], [0.22, 0.9, 37.7], [1.79, 11.25, 36.09], [0.23, 0.91, 34.49], [1.79, 11.25, 32.89], [0.21, 0.92, 31.26], [1.78, 11.25, 29.69], [0.22, 6.56, 40.9], [1.79, 5.6, 39.29], [0.22, 6.56, 37.7], [1.79, 5.6, 36.09], [0.23, 6.56, 34.49], [1.8, 5.6, 32.89], [0.21, 6.56, 31.28], [1.72, 5.68, 29.72], [8.06, 9.39, 40.9], [0.23, 8.43, 39.29], [8.06, 9.39, 37.7], [0.23, 8.43, 36.09], [8.06, 9.39, 34.49], [0.23, 8.43, 32.88], [8.05, 9.38, 31.28], [0.23, 8.43, 29.67], [6.49, 0.9, 40.9], [8.06, 11.25, 39.29], [6.49, 0.9, 37.7], [8.06, 11.25, 36.09], [6.5, 0.91, 34.49], [8.06, 11.26, 32.91], [6.51, 0.91, 31.27], [8.1, 11.19, 29.79], [8.06, 3.73, 40.9], [0.23, 2.77, 39.29], [8.06, 3.73, 37.7], [0.23, 2.77, 36.09], [8.06, 3.73, 34.49], [0.23, 2.78, 32.89], [8.05, 3.72, 31.26], [0.31, 2.84, 29.75], [6.49, 6.56, 40.9], [8.06, 5.6, 39.29], [6.49, 6.56, 37.7], [8.06, 5.6, 36.09], [6.49, 6.56, 34.49], [8.06, 5.6, 32.88], [6.48, 6.55, 31.27], [8.06, 5.58, 29.66], [4.93, 9.39, 40.9], [6.49, 8.43, 39.29], [4.93, 9.39, 37.7], [6.5, 8.43, 36.09], [4.93, 9.39, 34.49], [6.49, 8.43, 32.92], [4.95, 9.39, 31.27], [6.55, 8.35, 29.79], [3.36, 0.9, 40.9], [4.93, 11.25, 39.29], [3.36, 0.9, 37.7], [4.93, 11.25, 36.09], [3.36, 0.9, 34.49], [4.93, 11.26, 32.9], [3.35, 0.89, 31.29], [4.87, 0.0, 29.73], [4.93, 3.73, 40.9], [6.49, 2.77, 39.29], [4.93, 3.73, 37.7], [6.5, 2.77, 36.09], [4.93, 3.73, 34.5], [6.49, 2.77, 32.9], [4.91, 3.73, 31.26], [6.4, 2.81, 29.7], [3.36, 6.56, 40.9], [4.93, 5.6, 39.29], [3.36, 6.56, 37.7], [4.93, 5.6, 36.09], [3.36, 6.56, 34.49], [4.93, 5.6, 32.91], [3.39, 6.55, 31.25], [5.0, 5.52, 29.75], [1.79, 9.39, 40.9], [3.36, 8.43, 39.29], [1.79, 9.39, 37.7], [3.36, 8.43, 36.09], [1.8, 9.38, 34.49], [3.37, 8.42, 32.89], [1.81, 9.38, 31.28], [3.32, 8.46, 29.71], [1.79, 3.73, 40.9], [3.36, 2.77, 39.29], [1.79, 3.73, 37.7], [3.36, 2.77, 36.09], [1.79, 3.74, 34.49], [3.36, 2.78, 32.9], [1.83, 3.76, 31.26], [3.36, 2.63, 29.72]], "relaxed_positions_A": [[4.72, 11.26, 7.1], [1.86, 1.12, 8.57], [0.64, 4.64, 8.44], [4.06, 6.67, 8.44], [2.84, 10.19, 8.58], [3.63, 3.0, 9.62], [1.07, 8.3, 9.62], [1.73, 4.6, 10.61], [0.58, 1.07, 10.65], [4.13, 10.23, 10.66], [2.97, 6.7, 10.61], [2.35, 0.0, 12.39], [4.7, 5.65, 12.39], [4.11, 1.07, 14.15], [2.94, 4.58, 14.15], [1.76, 6.73, 14.15], [0.59, 10.24, 14.15], [1.18, 2.83, 15.22], [3.53, 8.48, 15.22], [4.11, 4.58, 16.29], [2.94, 1.07, 16.29], [1.76, 10.24, 16.29], [0.59, 6.73, 16.29], [4.7, 0.0, 18.05], [2.35, 5.65, 18.05], [1.76, 1.07, 19.8], [0.59, 4.58, 19.8], [4.11, 6.73, 19.8], [2.94, 10.24, 19.8], [3.53, 2.83, 20.87], [1.18, 8.48, 20.87], [1.76, 4.58, 21.94], [0.59, 1.07, 21.94], [4.11, 10.24, 21.94], [2.94, 6.73, 21.94], [3.46, 8.65, 24.06], [4.68, 5.46, 23.68], [5.65, 9.92, 25.15], [4.64, 1.87, 25.43], [3.25, 3.83, 25.14], [1.36, 7.84, 25.48], [2.56, 0.25, 25.53], [4.96, 7.35, 27.51], [4.89, 1.78, 27.93], [3.4, 10.29, 27.93], [1.82, 7.5, 27.95], [0.24, 4.61, 27.89], [3.31, 4.64, 27.57], [0.02, 11.26, 7.1], [6.56, 1.12, 8.57], [5.34, 4.64, 8.44], [8.76, 6.67, 8.44], [7.54, 10.19, 8.58], [8.33, 3.0, 9.62], [5.77, 8.3, 9.62], [6.44, 4.6, 10.61], [5.28, 1.07, 10.65], [8.83, 10.23, 10.66], [7.67, 6.7, 10.61], [7.05, 0.0, 12.39], [9.4, 5.65, 12.39], [8.81, 1.07, 14.15], [7.64, 4.58, 14.15], [6.46, 6.73, 14.15], [5.29, 10.24, 14.15], [5.88, 2.83, 15.22], [8.23, 8.48, 15.22], [8.81, 4.58, 16.29], [7.64, 1.07, 16.29], [6.46, 10.24, 16.29], [5.29, 6.73, 16.29], [9.4, 0.0, 18.05], [7.05, 5.65, 18.05], [6.46, 1.07, 19.8], [5.29, 4.58, 19.8], [8.81, 6.73, 19.8], [7.64, 10.24, 19.8], [8.23, 2.83, 20.87], [5.88, 8.48, 20.87], [6.46, 4.58, 21.94], [5.29, 1.07, 21.94], [8.81, 10.24, 21.94], [7.64, 6.73, 21.94], [7.16, 0.19, 23.64], [0.98, 3.1, 24.12], [0.34, 10.08, 25.52], [8.15, 2.25, 25.06], [6.91, 4.31, 25.41], [5.88, 7.52, 25.07], [6.52, 10.26, 27.57], [8.47, 6.49, 24.97], [1.77, 1.83, 27.91], [0.18, 10.32, 27.96], [7.98, 7.5, 27.88], [6.5, 4.58, 27.9], [8.13, 1.76, 27.58], [0.23, 0.89, 40.91], [1.8, 11.24, 39.3], [0.23, 0.89, 37.71], [1.8, 11.24, 36.11], [0.23, 0.91, 34.52], [1.79, 11.24, 32.91], [0.22, 0.92, 31.31], [1.77, 11.27, 29.71], [0.23, 6.55, 40.91], [1.8, 5.59, 39.3], [0.23, 6.55, 37.71], [1.8, 5.59, 36.11], [0.23, 6.55, 34.51], [1.81, 5.6, 32.9], [0.21, 6.57, 31.31], [1.69, 5.7, 29.72], [8.06, 9.37, 40.91], [0.23, 8.41, 39.3], [8.06, 9.37, 37.71], [0.23, 8.41, 36.11], [8.07, 9.38, 34.53], [0.23, 8.42, 32.9], [8.05, 9.38, 31.31], [0.22, 8.45, 29.67], [6.5, 0.89, 40.91], [8.06, 11.24, 39.3], [6.5, 0.89, 37.71], [8.07, 11.24, 36.11], [6.5, 0.9, 34.51], [8.07, 11.25, 32.93], [6.51, 0.9, 31.28], [8.13, 11.18, 29.8], [8.06, 3.72, 40.91], [0.23, 2.76, 39.3], [8.06, 3.72, 37.71], [0.23, 2.76, 36.11], [8.07, 3.72, 34.51], [0.24, 2.78, 32.91], [8.06, 3.72, 31.29], [0.36, 2.86, 29.75], [6.5, 6.55, 40.91], [8.06, 5.59, 39.3], [6.5, 6.55, 37.71], [8.07, 5.59, 36.11], [6.5, 6.55, 34.52], [8.06, 5.58, 32.91], [6.49, 6.53, 31.31], [8.04, 5.59, 29.68], [4.93, 9.37, 40.91], [6.5, 8.41, 39.3], [4.93, 9.37, 37.71], [6.5, 8.41, 36.11], [4.93, 9.38, 34.51], [6.5, 8.41, 32.93], [4.96, 9.38, 31.29], [6.59, 8.31, 29.81], [3.36, 0.89, 40.91], [4.93, 11.24, 39.3], [3.36, 0.89, 37.71], [4.93, 11.24, 36.11], [3.37, 0.9, 34.52], [4.94, 11.24, 32.91], [3.35, 0.88, 31.33], [4.84, -0.01, 29.74], [4.93, 3.72, 40.91], [6.5, 2.76, 39.3], [4.93, 3.72, 37.71], [6.5, 2.76, 36.11], [4.93, 3.73, 34.52], [6.5, 2.77, 32.91], [4.91, 3.72, 31.28], [6.39, 2.82, 29.71], [3.36, 6.55, 40.91], [4.93, 5.59, 39.3], [3.36, 6.55, 37.71], [4.93, 5.59, 36.11], [3.37, 6.56, 34.51], [4.93, 5.58, 32.92], [3.39, 6.55, 31.26], [5.02, 5.53, 29.77], [1.8, 9.37, 40.91], [3.36, 8.41, 39.3], [1.8, 9.37, 37.71], [3.37, 8.41, 36.11], [1.8, 9.38, 34.52], [3.37, 8.42, 32.9], [1.8, 9.38, 31.31], [3.33, 8.49, 29.72], [1.8, 3.72, 40.91], [3.36, 2.76, 39.3], [1.8, 3.72, 37.71], [3.37, 2.76, 36.11], [1.8, 3.73, 34.52], [3.36, 2.76, 32.92], [1.84, 3.76, 31.28], [3.36, 2.6, 29.75]], "largest_force_eV_per_A": 0.067}, "notes_on_the_results": {"warnings": ["Alone, the slab of CdAs₂ has states deep in its gap, as a face that isn't fully reconstructed does. Its bare levels, the dipole and the work may therefore be far from a real surface's, and so may the line-up where the crystals hardly bond.", "The joined cell has rearranged, moving an atom of Cd in CdAs₂ by 4.4 Å, and another search could end elsewhere.", "The crystals have begun to react or mix, and the values include that. These atoms have lost at least half of their shortest bonds to their own crystal, and are bonded to the other: 2 As of CdAs₂ (from Cd to Mo)."]}, "run_times": ["structure search with the learned potential PET-MAD and D3 (192 atoms): 520 s on 16 vCPUs (AMD EPYC).", "r²SCAN+rVV10 potentials and edges of a bulk crystal in our DFT code (6 atoms): 7 s on 16 vCPUs (AMD EPYC).", "HSE06 band edges of a bulk crystal in our DFT code (6 atoms): 24 s on 16 vCPUs (AMD EPYC).", "r²SCAN+rVV10 relaxation of a slab in our DFT code, 3 runs (96 to 192 atoms): 124 to 717 s each on 16 vCPUs (Intel Xeon).", "r²SCAN+rVV10 single point of a slab in our DFT code (192 atoms): 319 s on 60 vCPUs (AMD EPYC).", "r²SCAN+rVV10 single point of a slab in our DFT code, 2 runs (96 atoms): 104 to 393 s each on 16 vCPUs (Intel Xeon)."]}